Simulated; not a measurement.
{"formula": "Y5O4(SeO3)2Cl3", "space_group": "C2/m", "property": "effective masses", "method": {"name": "r²SCAN without spin–orbit coupling or phonons, as the bare bands' conductivity masses, averaged over each edge's carriers at 300 K", "program": "The DFT code and BoltzTraP2 26.3.1", "known_error": "In our tests against HSE06 with spin–orbit coupling, r²SCAN's mean masses were 8% off for the electrons of 12 semiconductors and 13% off for the holes of nine, which were mostly too light."}, "notes": ["A carrier's mass is the harmonic mean over directions.", "The distance to the next band is the least at one k-point, among the states within 0.1 eV of the edge.", "Values are capped at 50 mₑ. A heavier mass is only rough, and the interpolation's noise can make it far too light.", "Coordinates of k are in the reciprocal axes of the conventional cell.", "The remaining notes are on the crystal's structure and ground state.", "The gap in r²SCAN is typically 20 to 30% too narrow, by our tests."], "structure": {"cell": {"a": 12.089, "b": 5.452, "c": 9.798, "beta": 90.8}, "sites": [["Y", "2a", 0, 0, 0], ["Y", "4i", 0.2868, 0, 0.8971], ["Y", "4i", 0.4029, 0, 0.2341], ["Se", "4i", 0.0939, 0, 0.317], ["Cl", "2d", 0, 0.5, 0.5], ["Cl", "4i", 0.1637, 0, 0.6509], ["O", "4i", 0.2285, 0, 0.2885], ["O", "8j", 0.0584, 0.2376, 0.205], ["O", "8j", 0.1435, 0.2544, 0.9407]], "relaxed_in": "r²SCAN", "starting_structure": "a guess, made by putting other elements into another crystal's structure, and relaxing or resizing it with learned potentials"}, "values": {"electron_mass_mₑ": 1.8, "electron_masses_by_direction_mₑ": {"along b": 0.92, "at 2° from c": 1.8, "at 2° from the normal to the bc plane": 20}, "electron_density_of_states_mass_mₑ": 3.5, "effective_density_of_conduction_states_at_300_K_per_cm3": 1.6e+20, "conduction_bottom_at": "near k = (0.04, 0.53, −0.49)", "distance_to_the_next_conduction_band_eV": 0.24, "hole_mass_mₑ": 2.0, "hole_masses_by_direction_mₑ": {"along b": 0.71, "along a": 20, "along c": "over 50"}, "hole_density_of_states_mass_mₑ": 7.6, "effective_density_of_valence_states_at_300_K_per_cm3": 5.2e+20, "valence_top_at": "Γ", "distance_to_the_next_valence_band_eV": 0.0}, "ground_state": {"method": "r²SCAN", "program": "dft", "energy_above_hull_meV_per_atom": 5, "magnetic_order": "none"}, "notes_on_the_results": {"notes": ["Holes, whose edge lies at Γ: 0.71 mₑ along b, 20.1 along a and 500 along c, with a harmonic mean of 2.05. Their density-of-states mass, with all bands and valleys, is 7.56 mₑ. At the edge's own wavevector, the next band lies 0.34 eV lower. Among the states within 0.1 eV of the edge, that vertical distance falls to zero."]}, "run_times": {"this_property": ["r²SCAN single point with band energies, 5 runs (20 atoms, 30 k-points): from 9 s (bands at 53 k-points) to 30 s (bands at 320 k-points) on 16 vCPUs, summing to 89 s.", "r²SCAN single point with band energies (20 atoms, 30 k-points, bands at 1 k-point): 15 s on 4 vCPUs (Intel Xeon).", "BoltzTraP2, band interpolation and Boltzmann transport (20 atoms, 7 bands, 558 irreducible k-points): 8 s on 4 vCPUs (AMD EPYC).", "Together these used 25 vCPU-minutes."]}}